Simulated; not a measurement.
{"material": "Fm-3m TiC(100) on Fd-3m Lu₂Ti₂O₇(100)", "family": "metals on semiconductors and insulators", "design": {"substrate": "Lu2Ti2O7", "film": "TiC", "fit": 1}, "method": "One abrupt interface between two stoichiometric slabs in vacuum, at 0 K, with the film strained to the substrate. Indices are on the axes of each space group's standard setting. Each crystal was relaxed beforehand in r²SCAN+rVV10 in VASP. The learned potential PET-MAD ranked its faces and endings, and with D3 chose the arrangement, and but for magnetic metals and some other magnets set the film's thinning and inner displacements and each slab's far face, which DFT holds as they are. r²SCAN+rVV10 in our DFT code (PAW, 480 eV, dipole correction) relaxed up to 6 Å on each side of the interface, and the same atoms of each slab alone, for up to three pairs of endings. The values are those of the pair with the highest work of separation less the cost of its two cuts, which is the potential's less what the bare slabs gain in DFT. Band edges are those of the unstrained bulk crystals in HSE06, plus any spin–orbit shift from r²SCAN in VASP, lined up by the atoms' potentials in each slab's middle, and followed to the interface along any field there.", "check_against_measurements": {"summary": "The barriers were compared with published measurements on 249 pairs, whatever face was measured and with a pair's two barriers related by its measured gap, and were 0.45 eV off for electrons and 0.53 for holes (root mean square), with the largest misses on wide gaps. Their differences between two substrates under one metal beat predicting none, though for electrons only narrowly without the gaps of over 5 eV, but those between two metals on one substrate didn't: they were 0.44 eV off against 0.38, though 70% of those measured at 0.2 eV or more had the right sign. The works were compared with those of 62 pairs, mostly from liquid drops on ceramics or glass and then raised by 28% (the median by which the solid metals' calculated surface energies exceed their liquids' measured surface tensions), and were 0.76 J/m² too high on average, most of all on nitrides, SiC and diamond, and their differences were worse than predicting none (1.04 against 0.54 J/m²). The dipole is unchecked. Where two metals' barriers were calculated to differ by 0.65 eV or more, the measured difference was typically a third of that, so a ranking of metals is the calculation's, and may not hold in real contacts. The 25 electron barriers that were calculated at 0.6 eV or less, with 1.5 eV or more for holes, were 0.5 eV too low on average. About a fifth of the library was added after this comparison: most of its magnets, ordered alloys and semimetals, every crystal of over 24 atoms, and those with Pr, Nd or a noble gas. Eleven electron barriers with those metals, seven of them Cr's, were then 0.77 eV off, or 0.43 without Cr on BN, which was 2.2 eV too low. Three more were stopped unfinished.", "properties": {"electron barrier": {"bar": "missed, with an error in a change of substrate of 0.63 eV, against a bar of 0.40 and 1.31 for predicting no change", "least_change_taken_as_resolved": "0.65 eV"}, "hole barrier": {"bar": "missed, with an error in a change of substrate of 0.80 eV, against a bar of 0.40 and 1.71 for predicting no change", "least_change_taken_as_resolved": "0.8 eV"}}, "failed": {"a barrier's change between two metals on one substrate": "an error of 0.44 eV, against a bar of 0.40 and 0.38 for predicting no change", "work of separation": "an error in a change of 1.04 J/m², against a bar of 0.45 and 0.54 for predicting no change"}}, "warnings": ["The 4f electrons of Lu are held in the core, as for a trivalent atom, by pslibrary's PAW files with an added f projector that was set by agreement with VASP.", "Nothing tests how far the two crystals would react in time, or whether this interface could be grown. Other faces, endings or oxygen contents can give very different values."], "caution": "Some of these results are doubtful; see the notes after them.", "substrate": {"formula": "Lu2Ti2O7", "space_group": "Fd-3m", "lattice_lengths_A": [9.937, 9.937, 9.937], "face": "(100)", "cells_in_the_ending": 1, "outer_planes_before_relaxing": "O, LuTi at 1.2 Å, O at 2.1 Å, O₄ at 2.5 Å (the cut goes through a plane of O₅, and leaves it partly filled, with O)", "on_the_relaxed_bare_face": "each element's outermost atom lies at a depth of 0.0 Å for O, 1.2 Å for Ti and 1.3 Å for Lu", "hse06_gap_eV": 4.27, "r2scan_rvv10_gap_without_spin_orbit_coupling_eV": 3.05, "spin_orbit_coupling_included": true, "bare_ionisation_energy_eV": 7.16, "bare_electron_affinity_eV": 2.89}, "film": {"formula": "TiC", "space_group": "Fm-3m", "lattice_lengths_A": [4.326, 4.326, 4.326], "face": "(100)", "cells_in_the_ending": 1, "outer_planes_before_relaxing": "TiC, TiC at 2.2 Å", "on_the_relaxed_bare_face": "each element's outermost atom lies at a depth of 0.0 Å for C and 0.1 Å for Ti", "note": "The lattice lengths are the unstrained crystal's, and the bare levels the strained film's.", "bare_work_function_eV": 4.67}, "fit": "5 cells of TiC(100) on 1 of Lu₂Ti₂O₇(100), with [031] along [011], in 49.4 Å² and 148 atoms; the film is strained by +2.7% and +2.7% in the plane and −1.1% along its normal", "values": {"electron_barrier_eV": 0.6, "hole_barrier_eV": 3.67, "work_of_separation_J_per_m2": 1.04, "shortest_distance_across_A": 1.36, "interface_dipole_eV": 1.17}, "standard_errors": {"electron_barrier_eV": 0.2, "hole_barrier_eV": 0.2, "interface_dipole_eV": 0.2}, "definitions": {"electron_barrier_eV": "The substrate's conduction edge less the Fermi level.", "hole_barrier_eV": "The Fermi level less the substrate's valence edge.", "work_of_separation_J_per_m2": "The energy to part the interface into two relaxed slabs, with the film still strained.", "shortest_distance_across_A": "The shortest distance between an atom of the substrate and one of the film.", "interface_dipole_eV": "How far joining raises the film's levels against the substrate's, from where a common vacuum level puts them.", "standard_errors": "Rough allowances for tied endings, a field in a slab, charge in r²SCAN's bands or a semimetal's gap on the k-mesh. They aren't statistical, and leave out the method's own error."}, "search": ["the learned potential PET-MAD, with D3's dispersion, relaxed 30 placings of 2 pairs of endings, and has a work of separation of 1.55 J/m² for this one", "Lu₂Ti₂O₇ ends, before relaxing and in one cell of its face, in O, LuTi at 1.2 Å, O at 2.1 Å, O₄ at 2.5 Å (the cut goes through a plane of O₅, and leaves it partly filled, with O)", "TiC ends, before relaxing and in one cell of its face, in TiC, TiC at 2.2 Å"], "other_endings": ["in the same DFT with Lu₂Ti₂O₇ ending in O₂, LuTi at 1.2 Å, O at 2.1 Å, O₃ at 2.5 Å (the cut goes through a plane of O₅, and leaves it partly filled, with O₂), which ranks 0.14 J/m² behind: electron barrier 0.42 eV, hole barrier 3.85 eV, dipole −0.58 eV and work of separation 1.01 J/m², with a bare ionisation energy of 9.10 eV for Lu₂Ti₂O₇ and C–O nearest across (its joined cell's furthest atom, of O, moved 1.36 Å; less sure, for charge in r²SCAN's own bands, a rearranged joined cell, a rearranged bare slab and the start of a reaction or of mixing)"], "bonding": "shortest distance across 1.36 Å (C–O, the film's atom first); contacts within 1.17 times their covalent radii and 0.7 Å of both atoms' shortest: C–O 2.0 per nm² at 1.36 Å, C–Ti 2.0 per nm² at 1.92 Å, C–Lu 4.1 per nm² at 2.33–2.84 Å, Ti–O 4.1 per nm² at 2.34–2.44 Å", "structure": {"cell_A": [[7.027, 0.0, 0.0], [0.0, 7.027, 0.0], [0.0, 0.0, 46.08]], "symbols": "O Lu Ti O O O O O O Lu Lu Ti Ti O O O O O O O Lu Lu Ti Ti O O O O O O O Lu Lu Ti Ti O O O O O O O Lu Lu Ti Ti O O O O O O O Lu Lu Ti Ti O O O O O O O Lu Lu Ti Ti O O O O O O O Lu Lu Ti Ti O O O O O O Lu Ti O Ti C Ti C Ti C Ti C Ti C Ti C Ti C Ti C Ti C Ti C Ti C Ti C Ti C Ti C Ti C Ti C Ti C Ti C Ti C Ti C Ti C Ti C Ti C Ti C Ti C Ti C Ti C Ti C Ti C Ti C", "substrate_atoms": 88, "positions_from_the_learned_potential_A": [[5.33, 2.23, 6.58], [5.54, 0.49, 7.89], [5.23, 3.57, 7.77], [3.63, 4.05, 8.44], [3.73, 0.23, 8.82], [6.2, 5.16, 8.2], [1.24, 2.65, 8.87], [5.45, 2.34, 9.1], [0.02, 0.21, 9.38], [3.16, 2.17, 9.66], [3.47, 5.58, 10.11], [6.93, 5.45, 9.99], [0.15, 2.04, 10.12], [7.02, 3.74, 11.05], [3.5, 3.65, 11.25], [1.49, 5.78, 10.98], [5.72, 1.52, 11.45], [1.59, 1.59, 11.27], [5.48, 5.72, 11.02], [3.51, 6.97, 11.93], [1.81, 3.49, 12.6], [5.26, 3.48, 12.51], [5.3, 0.12, 12.53], [1.77, 0.03, 12.53], [0.0, 0.0, 13.37], [0.0, 3.51, 13.78], [2.05, 1.47, 13.78], [4.98, 5.56, 13.78], [2.05, 5.56, 13.78], [4.98, 1.47, 13.78], [3.51, 3.51, 14.19], [0.0, 5.27, 15.02], [0.0, 1.76, 15.02], [3.51, 1.76, 15.02], [3.51, 5.27, 15.02], [3.51, 7.03, 15.86], [0.0, 0.0, 16.27], [4.98, 2.05, 16.27], [2.05, 4.98, 16.27], [4.98, 4.98, 16.27], [2.05, 2.05, 16.27], [7.03, 3.51, 16.68], [5.27, 0.0, 17.51], [1.76, 7.03, 17.51], [1.76, 3.51, 17.51], [5.27, 3.51, 17.51], [3.51, 3.51, 18.34], [3.51, 7.03, 18.75], [5.56, 4.98, 18.75], [1.47, 2.05, 18.75], [5.56, 2.05, 18.75], [1.47, 4.98, 18.75], [0.0, 7.03, 19.16], [3.51, 1.76, 19.99], [3.51, 5.27, 19.99], [0.0, 5.27, 19.99], [0.0, 1.76, 19.99], [7.03, 3.51, 20.83], [3.51, 3.51, 21.23], [1.47, 5.56, 21.23], [5.56, 1.47, 21.23], [1.47, 1.47, 21.23], [5.56, 5.56, 21.23], [3.51, 7.03, 21.64], [1.68, 3.68, 22.51], [5.35, 3.53, 22.46], [5.28, 6.97, 22.38], [1.73, 6.97, 22.45], [7.01, 0.05, 23.08], [7.02, 3.48, 23.96], [1.9, 1.2, 24.12], [5.07, 5.39, 23.69], [2.19, 5.55, 23.63], [5.07, 1.53, 23.7], [3.33, 3.38, 24.03], [6.82, 4.68, 26.01], [6.9, 1.45, 24.8], [3.57, 1.67, 24.71], [3.65, 5.2, 24.79], [3.76, 6.91, 25.26], [6.86, 6.83, 26.22], [1.98, 5.09, 26.25], [4.58, 4.29, 26.39], [3.53, 1.84, 26.57], [0.95, 2.62, 26.59], [1.91, 0.23, 26.6], [2.77, 3.5, 26.92], [3.6, 6.52, 27.8], [0.06, 4.8, 39.41], [0.77, 2.69, 39.5], [0.77, 2.69, 37.35], [0.06, 4.8, 37.36], [0.06, 4.79, 35.22], [0.77, 2.69, 35.23], [0.77, 2.69, 33.09], [0.06, 4.79, 33.08], [0.05, 4.78, 30.97], [0.77, 2.69, 30.92], [0.67, 2.64, 28.79], [0.05, 4.78, 28.72], [1.47, 0.58, 39.41], [2.17, 5.5, 39.5], [2.17, 5.5, 37.35], [1.47, 0.58, 37.36], [1.47, 0.58, 35.22], [2.17, 5.5, 35.23], [2.17, 5.5, 33.09], [1.47, 0.58, 33.09], [1.47, 0.61, 30.97], [2.15, 5.49, 30.97], [2.11, 5.5, 29.0], [1.42, 0.57, 28.84], [4.28, 6.2, 39.41], [4.98, 4.09, 39.5], [4.98, 4.09, 37.35], [4.28, 6.2, 37.36], [4.28, 6.2, 35.22], [4.98, 4.09, 35.23], [4.98, 4.1, 33.09], [4.28, 6.2, 33.09], [4.29, 6.22, 30.96], [4.99, 4.09, 30.92], [5.07, 4.06, 28.87], [4.34, 6.18, 28.87], [5.68, 1.98, 39.41], [6.39, 6.9, 39.5], [6.39, 6.9, 37.35], [5.68, 1.98, 37.36], [5.68, 1.98, 35.22], [6.39, 6.9, 35.23], [6.39, 6.9, 33.08], [5.69, 1.98, 33.08], [5.7, 1.98, 30.98], [6.39, 6.89, 30.92], [6.47, 6.91, 28.84], [5.69, 1.98, 28.78], [2.87, 3.39, 39.41], [3.58, 1.28, 39.5], [3.58, 1.28, 37.35], [2.87, 3.39, 37.36], [2.87, 3.39, 35.22], [3.58, 1.28, 35.23], [3.58, 1.28, 33.09], [2.88, 3.39, 33.09], [2.86, 3.37, 30.98], [3.59, 1.3, 30.94], [3.69, 1.31, 28.88], [2.88, 3.45, 28.82]], "relaxed_positions_A": [[5.33, 2.23, 6.58], [5.54, 0.49, 7.89], [5.23, 3.57, 7.77], [3.63, 4.05, 8.44], [3.73, 0.23, 8.82], [6.2, 5.16, 8.2], [1.24, 2.65, 8.87], [5.45, 2.34, 9.1], [0.02, 0.21, 9.38], [3.16, 2.17, 9.66], [3.47, 5.58, 10.11], [6.93, 5.45, 9.99], [0.15, 2.04, 10.12], [7.02, 3.74, 11.05], [3.5, 3.65, 11.25], [1.49, 5.78, 10.98], [5.72, 1.52, 11.45], [1.59, 1.59, 11.27], [5.48, 5.72, 11.02], [3.51, 6.97, 11.93], [1.81, 3.49, 12.6], [5.26, 3.48, 12.51], [5.3, 0.12, 12.53], [1.77, 0.03, 12.53], [0.0, 0.0, 13.37], [0.0, 3.51, 13.78], [2.05, 1.47, 13.78], [4.98, 5.56, 13.78], [2.05, 5.56, 13.78], [4.98, 1.47, 13.78], [3.51, 3.51, 14.19], [0.0, 5.27, 15.02], [0.0, 1.76, 15.02], [3.51, 1.76, 15.02], [3.51, 5.27, 15.02], [3.51, 7.03, 15.86], [0.0, 0.0, 16.27], [4.98, 2.05, 16.27], [2.05, 4.98, 16.27], [4.98, 4.98, 16.27], [2.05, 2.05, 16.27], [7.03, 3.51, 16.68], [5.27, 0.0, 17.51], [1.76, 7.03, 17.51], [1.76, 3.51, 17.51], [5.27, 3.51, 17.51], [3.51, 3.51, 18.34], [3.51, 7.03, 18.75], [5.56, 4.98, 18.75], [1.47, 2.05, 18.75], [5.56, 2.05, 18.75], [1.47, 4.98, 18.75], [0.0, 7.03, 19.16], [3.51, 1.76, 19.99], [3.51, 5.27, 19.99], [0.0, 5.27, 19.99], [0.0, 1.76, 19.99], [7.03, 3.51, 20.83], [3.51, 3.51, 21.23], [1.47, 5.56, 21.23], [5.56, 1.47, 21.23], [1.47, 1.47, 21.23], [5.56, 5.56, 21.23], [3.51, 7.03, 21.64], [1.69, 3.68, 22.5], [5.33, 3.53, 22.48], [5.28, 6.96, 22.42], [1.76, 6.97, 22.47], [7.02, 0.07, 23.03], [7.02, 3.5, 23.92], [1.93, 1.29, 24.01], [5.07, 5.42, 23.69], [2.16, 5.53, 23.61], [5.11, 1.53, 23.73], [3.4, 3.4, 23.92], [6.82, 4.7, 25.93], [6.96, 1.47, 24.75], [3.58, 1.69, 24.72], [3.64, 5.18, 24.81], [3.66, 6.92, 25.22], [6.95, 6.81, 26.04], [1.97, 5.07, 26.22], [4.58, 4.29, 26.3], [3.51, 1.84, 26.56], [0.95, 2.6, 26.55], [1.91, 0.21, 26.64], [2.72, 3.49, 26.93], [3.56, 6.52, 27.82], [0.05, 4.8, 39.47], [0.76, 2.69, 39.56], [0.76, 2.69, 37.41], [0.05, 4.8, 37.42], [0.05, 4.8, 35.28], [0.76, 2.69, 35.29], [0.76, 2.69, 33.16], [0.05, 4.8, 33.13], [0.05, 4.78, 31.05], [0.76, 2.69, 30.98], [0.67, 2.64, 28.87], [0.04, 4.78, 28.76], [1.46, 0.59, 39.47], [2.16, 5.5, 39.56], [2.16, 5.5, 37.41], [1.46, 0.59, 37.42], [1.46, 0.58, 35.28], [2.16, 5.5, 35.29], [2.17, 5.51, 33.16], [1.46, 0.58, 33.14], [1.46, 0.61, 31.03], [2.15, 5.49, 31.02], [2.11, 5.5, 29.04], [1.4, 0.57, 28.88], [4.27, 6.21, 39.47], [4.97, 4.1, 39.56], [4.97, 4.1, 37.41], [4.27, 6.21, 37.42], [4.27, 6.2, 35.28], [4.97, 4.1, 35.29], [4.97, 4.1, 33.16], [4.26, 6.21, 33.14], [4.27, 6.21, 31.03], [4.98, 4.09, 30.97], [5.05, 4.06, 28.94], [4.35, 6.19, 28.87], [5.67, 1.99, 39.47], [6.38, 6.91, 39.56], [6.38, 6.91, 37.41], [5.67, 1.99, 37.42], [5.67, 1.99, 35.28], [6.38, 6.91, 35.29], [6.39, 6.91, 33.16], [5.68, 1.99, 33.13], [5.68, 1.99, 31.05], [6.38, 6.9, 30.99], [6.44, 6.91, 28.96], [5.69, 1.99, 28.84], [2.86, 3.4, 39.47], [3.57, 1.29, 39.56], [3.57, 1.29, 37.41], [2.86, 3.4, 37.42], [2.86, 3.39, 35.28], [3.57, 1.29, 35.29], [3.57, 1.28, 33.16], [2.87, 3.4, 33.14], [2.86, 3.38, 31.06], [3.58, 1.31, 30.99], [3.67, 1.3, 28.93], [2.87, 3.44, 28.84]], "largest_force_eV_per_A": 0.033}, "notes_on_the_results": {"known_limit": "Against measurements of liquid metals on crystals with a gap, this method's works of separation did worse than predicting no change. They are those of ideal, clean faces, and can be many times the measured ones, above all on diamond, SiC and nitrides. Where our DFT code holds a lanthanide's 4f shell in the core, it uses pslibrary's PAW files with an added f projector. That projector was set by agreement with VASP, so a repeat in VASP isn't wholly independent. ", "warnings": ["Lu₂Ti₂O₇'s bare levels, and so the dipole, are those of its partly filled plane, and may be far from a real surface's. So may the line-up, where the crystals hardly bond.", "The Fermi level has reached r²SCAN's own conduction band, whose carriers hold it back, so the barriers are less sure. The edges are read just behind the relaxed atoms.", "The joined cell has rearranged, moving an atom of O in Lu₂Ti₂O₇ by 2.7 Å, and another search could end elsewhere.", "The crystals have begun to react or mix, and the values include that. These atoms have lost at least half of their shortest bonds to their own crystal, and are bonded to the other: 1 O of Lu₂Ti₂O₇ (from Ti to C)."]}, "run_times": ["structure search with the learned potential PET-MAD and D3 (148 atoms): 356 s on 16 vCPUs (AMD EPYC).", "r²SCAN+rVV10 potentials and edges of a bulk crystal in our DFT code (22 atoms): 30 s on 16 vCPUs (AMD EPYC).", "HSE06 band edges of a bulk crystal in our DFT code (22 atoms): 35 s on 60 vCPUs (AMD EPYC).", "r²SCAN+rVV10 relaxation of a slab in our DFT code, 4 runs (88 to 148 atoms): 255 to 1,811 s each on 16 vCPUs (Intel Xeon).", "r²SCAN+rVV10 single point of a slab in our DFT code, 2 runs (148 atoms): 887 to 1,094 s each on 60 vCPUs (AMD EPYC).", "r²SCAN+rVV10 single point of a slab in our DFT code, 2 runs (88 atoms): 826 to 2,173 s each on 16 vCPUs (Intel Xeon).", "r²SCAN+rVV10 relaxation of a slab in our DFT code (60 atoms): 50 s on 16 vCPUs (Intel Xeon).", "r²SCAN+rVV10 single point of a slab in our DFT code (60 atoms): 130 s on 16 vCPUs (Intel Xeon)."]}